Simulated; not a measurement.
{"formula": "Hf4Ni3Ir", "space_group": "Pm", "property": "plasma frequency and Fermi velocity", "method": {"name": "r²SCAN", "program": "The DFT code and BoltzTraP2 26.3.1", "known_error": "In our tests on 28 metals, its plasma frequencies missed the measured ones by 13% in the median and were mostly too high, most of all in the magnets Fe and FeSn, at 1.7 and 2.6 times the measured."}, "notes": ["BoltzTraP2 interpolated the bands from 3117 irreducible k-points. The sums over the Fermi surface are at 300 K, without spin–orbit coupling. The plasma frequency is Drude's, unscreened. All electrons are taken to have one mean free path λ, which isn't calculated. Correlations that make electrons heavier are left out."], "values": {"plasma_frequency_eV": 3.06, "rms_fermi_velocity_1e5_m_per_s": 3.11, "resistivity_times_mean_free_path_1e-16_ohm_m2": 17.5, "lowest_plasma_frequency_eV": 2.97, "highest_plasma_frequency_eV": 3.2, "resistivity_times_mean_free_path_along_best_axis_1e-16_ohm_m2": 16.1, "resistivity_times_mean_free_path_along_worst_axis_1e-16_ohm_m2": 18.9}, "structure": {"cell": {"a": 5.119, "b": 4.19, "c": 6.204, "beta": 90.08}, "sites": [["Hf", "1a", 0, 0, 0], ["Hf", "1a", 0.2211, 0, 0.505], ["Hf", "1b", 0.4999, 0.5, 0.1361], ["Hf", "1b", 0.7141, 0.5, 0.6477], ["Ni", "1a", 0.5021, 0, 0.8574], ["Ni", "1a", 0.6996, 0, 0.3735], ["Ni", "1b", 0.2141, 0.5, 0.7816], ["Ir", "1b", 0.0101, 0.5, 0.2826]], "relaxed_in": "r²SCAN", "starting_structure": "a guess, made by putting other elements into another crystal's structure, and relaxing or resizing it with learned potentials"}, "ground_state": {"method": "r²SCAN", "program": "dft", "energy_above_hull_meV_per_atom": 14, "magnetic_order": "none"}, "notes_on_the_results": {"notes": ["The plasma frequency is 3.20 eV at 13° from the normal to the bc plane, 3.00 at 13° from c and 2.97 along b, with a root mean square of 3.06. On their own k-mesh, these sums have 0.61 states per eV and atom at the Fermi level.", "The resistivity times λ is 16.1 × 10⁻¹⁶ Ω m² at 13° from [101], 17.7 at 2° from [10−1] and 18.9 along b, with a harmonic mean of 17.5."]}, "run_times": {"this_property": ["r²SCAN single point with band energies, 9 runs (8 atoms, 320 k-points): from 18 s (bands at 155 k-points) to 52 s (bands at 1,114 k-points) on 16 vCPUs (AMD EPYC), summing to 5.0 min.", "BoltzTraP2, band interpolation and Boltzmann transport, 4 runs (8 atoms, 6 bands): from 3 s (155 irreducible k-points) to 59 s (3,117 irreducible k-points) on 4 vCPUs (AMD EPYC), summing to 73 s.", "Together these used 85 vCPU-minutes."]}}